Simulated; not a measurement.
{"material": "Pm-3n Mo₃Si(100) on I-43d Bi₄Ge₃O₁₂(100)", "family": "metals on semiconductors and insulators", "design": {"substrate": "Bi4Ge3O12", "film": "Mo3Si", "fit": 1}, "method": "One abrupt interface between two stoichiometric slabs in vacuum, at 0 K, with the film strained to the substrate. Indices are on the axes of each space group's standard setting. Each crystal was relaxed beforehand in r²SCAN+rVV10 in VASP. The learned potential PET-MAD ranked its faces and endings, and with D3 chose the arrangement, and but for magnetic metals and some other magnets set the film's thinning and inner displacements and each slab's far face, which DFT holds as they are. r²SCAN+rVV10 in our DFT code (PAW, 480 eV, dipole correction) relaxed up to 6 Å on each side of the interface, and the same atoms of each slab alone, for up to three pairs of endings. The values are those of the pair with the highest work of separation less the cost of its two cuts, which is the potential's less what the bare slabs gain in DFT. Band edges are those of the unstrained bulk crystals in HSE06, plus any spin–orbit shift, lined up by the atoms' potentials in each slab's middle, and followed to the interface along any field there. The spin–orbit shifts of Bi₄Ge₃O₁₂ are HSE06's own, on that build. They're how far the whole zone's edges move, against the mean potential, when the coupling is turned on.", "check_against_measurements": {"summary": "The barriers were compared with published measurements on 249 pairs, whatever face was measured and with a pair's two barriers related by its measured gap, and were 0.45 eV off for electrons and 0.53 for holes (root mean square), with the largest misses on wide gaps. Their differences between two substrates under one metal beat predicting none, though for electrons only narrowly without the gaps of over 5 eV, but those between two metals on one substrate didn't: they were 0.44 eV off against 0.38, though 70% of those measured at 0.2 eV or more had the right sign. The works were compared with those of 62 pairs, mostly from liquid drops on ceramics or glass and then raised by 28% (the median by which the solid metals' calculated surface energies exceed their liquids' measured surface tensions), and were 0.76 J/m² too high on average, most of all on nitrides, SiC and diamond, and their differences were worse than predicting none (1.04 against 0.54 J/m²). The dipole is unchecked. Where two metals' barriers were calculated to differ by 0.65 eV or more, the measured difference was typically a third of that, so a ranking of metals is the calculation's, and may not hold in real contacts. The 25 electron barriers that were calculated at 0.6 eV or less, with 1.5 eV or more for holes, were 0.5 eV too low on average. About a fifth of the library was added after this comparison: most of its magnets, ordered alloys and semimetals, every crystal of over 24 atoms, and those with Pr, Nd or a noble gas. Eleven electron barriers with those metals, seven of them Cr's, were then 0.77 eV off, or 0.43 without Cr on BN, which was 2.2 eV too low. Three more were stopped unfinished.", "properties": {"electron barrier": {"bar": "missed, with an error in a change of substrate of 0.63 eV, against a bar of 0.40 and 1.31 for predicting no change", "least_change_taken_as_resolved": "0.65 eV"}, "hole barrier": {"bar": "missed, with an error in a change of substrate of 0.80 eV, against a bar of 0.40 and 1.71 for predicting no change", "least_change_taken_as_resolved": "0.8 eV"}}, "failed": {"a barrier's change between two metals on one substrate": "an error of 0.44 eV, against a bar of 0.40 and 0.38 for predicting no change", "work of separation": "an error in a change of 1.04 J/m², against a bar of 0.45 and 0.54 for predicting no change"}}, "known_limit": "Against measurements of liquid metals on crystals with a gap, this method's works of separation did worse than predicting no change. They are those of ideal, clean faces, and can be many times the measured ones, above all on diamond, SiC and nitrides.", "warnings": ["Only those faces of Bi₄Ge₃O₁₂ that have small cells were tried, so it may have one of lower energy.", "Nothing tests how far the two crystals would react in time, or whether this interface could be grown. Other faces, endings or oxygen contents can give very different values."], "caution": "Some of these results are doubtful; see the notes after them.", "substrate": {"formula": "Bi4Ge3O12", "space_group": "I-43d", "lattice_lengths_A": [10.468, 10.468, 10.468], "face": "(100)", "cells_in_the_ending": 1, "outer_planes_before_relaxing": "O, Ge at 1.3 Å, O₂ at 1.7 Å, Bi₂O₂ at 2.1 Å (the cut goes through a plane of GeO₄, and leaves it partly filled, with O)", "on_the_relaxed_bare_face": "each element's outermost atom lies at a depth of 0.0 Å for O, 0.6 Å for Bi and 1.3 Å for Ge", "hse06_gap_eV": 4.44, "r2scan_rvv10_gap_without_spin_orbit_coupling_eV": 4.15, "spin_orbit_coupling_included": true, "bare_ionisation_energy_eV": 7.41, "bare_electron_affinity_eV": 2.97}, "film": {"formula": "Mo3Si", "space_group": "Pm-3n", "lattice_lengths_A": [4.884, 4.884, 4.884], "face": "(100)", "cells_in_the_ending": 1, "outer_planes_before_relaxing": "Mo, Mo₂Si at 1.2 Å, Mo at 2.4 Å", "on_the_relaxed_bare_face": "each element's outermost atom lies at a depth of 0.0 Å for Mo and 1.0 Å for Si", "note": "The lattice lengths are the unstrained crystal's, and the bare levels the strained film's.", "bare_work_function_eV": 4.03}, "fit": "5 cells of Mo₃Si(100) on 1 of Bi₄Ge₃O₁₂(100), with [012] along [001], in 109.6 Å² and 233 atoms; the film is strained by −4.2% and −4.2% in the plane and +1.9% along its normal", "values": {"electron_barrier_eV": 1.67, "hole_barrier_eV": 2.77, "work_of_separation_J_per_m2": 2.25, "shortest_distance_across_A": 1.99, "interface_dipole_eV": -0.61}, "standard_errors": {}, "definitions": {"electron_barrier_eV": "The substrate's conduction edge less the Fermi level.", "hole_barrier_eV": "The Fermi level less the substrate's valence edge.", "work_of_separation_J_per_m2": "The energy to part the interface into two relaxed slabs, with the film still strained.", "shortest_distance_across_A": "The shortest distance between an atom of the substrate and one of the film.", "interface_dipole_eV": "How far joining raises the film's levels against the substrate's, from where a common vacuum level puts them."}, "search": ["the learned potential PET-MAD, with D3's dispersion, relaxed 64 placings of 2 pairs of endings, and has a work of separation of 2.09 J/m² for this one", "Bi₄Ge₃O₁₂ ends, before relaxing and in one cell of its face, in O, Ge at 1.3 Å, O₂ at 1.7 Å, Bi₂O₂ at 2.1 Å (the cut goes through a plane of GeO₄, and leaves it partly filled, with O)", "Mo₃Si ends, before relaxing and in one cell of its face, in Mo, Mo₂Si at 1.2 Å, Mo at 2.4 Å"], "other_endings": ["in the same DFT with Mo₃Si ending in Mo₂Si, Mo at 1.2 Å, Mo₂Si at 2.4 Å, which ranks 0.70 J/m² behind: electron barrier 1.31 eV, hole barrier 3.13 eV, dipole +0.61 eV and work of separation 1.55 J/m², with a bare work function of 4.89 eV for Mo₃Si and Si–O nearest across (its joined cell's furthest atom, of O, moved 0.84 Å; less sure, for a rearranged bare slab)"], "bonding": "shortest distance across 1.99 Å (Mo–O, the film's atom first); contacts within 1.17 times their covalent radii and 0.7 Å of both atoms' shortest: Mo–O 11.0 per nm² at 1.99–2.27 Å, Mo–Ge 1.8 per nm² at 2.65–2.74 Å, Mo–Bi 5.5 per nm² at 2.79–3.52 Å", "structure": {"cell_A": [[10.468, 0.0, 0.0], [0.0, 10.468, 0.0], [0.0, 0.0, 46.08]], "symbols": "O Ge O O O O Bi Bi Ge O O O Bi Bi O O O O Ge Ge O O O O Bi Bi Ge O O O O Bi Bi O O O O Ge Ge O O O O Bi Bi Ge O O O O Bi Bi O O O O Ge Ge O O O O Bi Bi Ge O O O O Bi Bi O O O O Ge Ge O O O O Bi Bi Ge O O O O Bi Bi O O O O Ge Ge O O O O Bi Bi Ge O O O O Bi Bi O O O O Ge Ge O O O O Bi Bi Ge O O O Bi Bi O O O O Ge O Mo Mo Si Mo Mo Mo Si Mo Mo Mo Si Mo Mo Mo Si Mo Mo Mo Si Mo Mo Mo Si Mo Mo Mo Si Mo Mo Mo Si Mo Mo Mo Si Mo Mo Mo Si Mo Mo Mo Si Mo Mo Mo Si Mo Mo Mo Si Mo Mo Mo Si Mo Mo Mo Si Mo Mo Mo Si Mo Mo Mo Si Mo Mo Mo Si Mo Mo Mo Si Mo Mo Mo Si Mo Mo Mo Si Mo Mo Mo Si Mo Mo Mo Si Mo Mo Mo Si Mo Mo Mo Si Mo", "substrate_atoms": 133, "positions_from_the_learned_potential_A": [[9.67, 2.54, 7.06], [9.35, 2.39, 8.65], [1.53, 1.19, 9.64], [3.26, 8.94, 9.2], [7.12, 9.29, 10.12], [8.3, 1.27, 9.44], [9.12, 9.41, 9.68], [6.04, 0.76, 9.7], [2.52, 10.26, 10.08], [10.04, 3.36, 9.95], [5.94, 2.96, 10.03], [9.26, 7.38, 10.33], [1.59, 3.17, 10.62], [3.13, 7.12, 10.69], [4.11, 5.18, 10.41], [1.28, 5.75, 10.68], [1.41, 9.27, 11.04], [3.94, 0.55, 10.9], [10.34, 6.53, 11.38], [5.18, 4.01, 11.16], [9.27, 10.02, 11.73], [6.51, 0.93, 11.81], [9.12, 5.56, 12.22], [6.5, 4.78, 12.08], [7.01, 6.95, 12.19], [8.54, 3.48, 12.18], [7.82, 0.04, 12.59], [0.58, 7.41, 12.75], [4.26, 3.14, 12.44], [0.4, 3.26, 12.53], [4.77, 7.24, 12.53], [4.32, 0.97, 12.98], [0.82, 9.57, 13.07], [2.17, 1.36, 13.06], [2.98, 9.21, 13.31], [7.2, 9.11, 13.47], [8.5, 1.34, 13.56], [3.91, 7.88, 13.93], [1.31, 2.62, 13.92], [7.11, 6.54, 14.32], [8.59, 3.93, 14.32], [2.21, 3.93, 14.66], [3.02, 6.54, 14.66], [4.36, 4.36, 14.79], [0.88, 6.11, 14.79], [7.85, 5.23, 15.23], [4.83, 8.59, 15.22], [0.4, 1.87, 15.22], [0.74, 8.25, 15.23], [4.49, 2.21, 15.23], [6.97, 8.73, 15.66], [8.73, 1.74, 15.66], [9.16, 10.07, 15.79], [6.54, 0.4, 15.79], [6.54, 4.49, 16.13], [9.16, 5.98, 16.13], [5.23, 1.31, 16.53], [0.0, 9.16, 16.53], [3.93, 4.49, 16.94], [1.31, 5.98, 16.94], [3.93, 0.4, 17.28], [1.31, 10.07, 17.28], [1.74, 1.74, 17.41], [3.49, 8.73, 17.41], [2.62, 5.23, 17.84], [5.98, 2.21, 17.84], [9.73, 8.25, 17.84], [5.64, 8.59, 17.84], [10.07, 1.87, 17.84], [9.59, 6.11, 18.27], [6.11, 4.36, 18.27], [7.45, 6.54, 18.41], [8.25, 3.93, 18.41], [1.87, 3.93, 18.75], [3.36, 6.54, 18.75], [9.16, 2.62, 19.15], [6.54, 7.85, 19.15], [1.87, 1.31, 19.55], [3.36, 9.16, 19.55], [7.45, 9.16, 19.89], [8.25, 1.31, 19.89], [9.59, 9.59, 20.03], [6.11, 0.88, 20.03], [2.62, 10.47, 20.46], [10.07, 3.36, 20.46], [5.64, 7.11, 20.46], [5.98, 3.02, 20.46], [9.73, 7.45, 20.46], [1.74, 3.49, 20.89], [3.49, 6.97, 20.89], [3.93, 4.83, 21.03], [1.31, 5.64, 21.03], [1.32, 9.71, 21.34], [3.91, 0.73, 21.39], [0.02, 6.57, 21.77], [5.21, 3.9, 21.79], [9.11, 9.64, 22.17], [6.51, 0.76, 22.16], [9.12, 5.65, 22.4], [6.55, 4.82, 22.48], [6.91, 6.92, 22.58], [8.79, 3.53, 22.53], [7.83, 10.47, 23.02], [0.75, 7.43, 23.1], [4.49, 2.98, 23.05], [0.42, 3.29, 23.07], [4.81, 7.02, 23.29], [4.37, 0.92, 23.46], [0.9, 9.54, 23.52], [2.23, 1.34, 23.82], [3.06, 9.11, 23.63], [6.95, 9.24, 23.93], [8.63, 1.34, 23.83], [3.92, 7.88, 24.52], [1.34, 2.72, 24.44], [7.29, 6.51, 24.79], [8.89, 4.07, 24.8], [2.21, 4.06, 25.14], [3.2, 6.83, 25.79], [3.78, 2.5, 26.55], [1.24, 6.04, 25.63], [7.67, 5.03, 25.59], [4.77, 8.66, 25.88], [0.45, 2.03, 25.89], [1.04, 8.58, 25.64], [7.0, 8.52, 25.98], [8.74, 1.97, 25.92], [9.02, 10.11, 26.08], [6.35, 0.18, 26.72], [6.35, 3.99, 26.02], [8.25, 5.3, 27.29], [10.47, 9.25, 26.87], [9.3, 7.77, 27.14], [8.43, 3.95, 38.89], [9.48, 1.88, 38.89], [0.58, 3.96, 39.02], [10.0, 6.06, 37.98], [10.0, 3.44, 36.56], [1.62, 4.48, 36.56], [7.9, 5.01, 36.55], [10.0, 6.06, 35.37], [8.43, 3.96, 34.11], [9.47, 1.87, 34.11], [0.58, 3.96, 34.11], [10.0, 6.05, 32.89], [10.0, 3.45, 31.63], [1.62, 4.48, 31.6], [7.91, 5.01, 31.61], [10.0, 6.08, 30.39], [8.46, 3.98, 29.13], [9.43, 1.86, 29.26], [0.6, 3.88, 29.06], [10.06, 6.04, 28.0], [2.15, 6.05, 38.89], [3.2, 3.97, 38.89], [4.77, 6.06, 39.02], [3.72, 8.15, 37.98], [3.72, 5.54, 36.56], [5.81, 6.58, 36.56], [1.62, 7.1, 36.55], [3.72, 8.15, 35.37], [2.15, 6.05, 34.11], [3.19, 3.96, 34.11], [4.76, 6.05, 34.11], [3.72, 8.14, 32.85], [3.72, 5.53, 31.58], [5.81, 6.58, 31.66], [1.65, 7.1, 31.63], [3.75, 8.15, 30.29], [2.13, 5.98, 29.08], [3.22, 3.89, 29.13], [4.75, 6.06, 29.02], [3.72, 8.05, 27.69], [0.06, 10.23, 38.89], [1.1, 8.16, 38.89], [2.67, 10.24, 39.02], [1.62, 1.87, 37.98], [1.63, 9.72, 36.56], [3.71, 0.3, 36.56], [10.0, 0.82, 36.55], [1.62, 1.87, 35.37], [0.05, 10.24, 34.11], [1.1, 8.15, 34.11], [2.67, 10.24, 34.11], [1.63, 1.87, 32.87], [1.62, 9.71, 31.65], [3.71, 0.29, 31.66], [9.99, 0.82, 31.65], [1.64, 1.84, 30.36], [0.12, 10.22, 29.22], [1.17, 8.12, 29.25], [2.76, 10.18, 29.03], [1.45, 1.72, 27.87], [4.25, 1.86, 38.89], [5.29, 10.25, 38.89], [6.86, 1.87, 39.02], [5.81, 3.96, 37.98], [5.81, 1.35, 36.56], [7.9, 2.39, 36.56], [3.72, 2.92, 36.55], [5.81, 3.96, 35.37], [4.24, 1.87, 34.11], [5.29, 10.24, 34.11], [6.86, 1.87, 34.11], [5.81, 3.97, 32.88], [5.8, 1.35, 31.68], [7.9, 2.4, 31.66], [3.71, 2.93, 31.65], [5.81, 3.99, 30.4], [4.3, 1.73, 29.32], [5.36, 10.3, 28.39], [6.84, 1.93, 29.23], [5.75, 3.91, 27.91], [6.34, 8.14, 38.89], [7.38, 6.06, 38.89], [8.95, 8.15, 39.02], [7.9, 10.24, 37.98], [7.91, 7.63, 36.56], [9.99, 8.67, 36.56], [5.81, 9.2, 36.55], [7.9, 10.24, 35.37], [6.33, 8.15, 34.11], [7.38, 6.05, 34.11], [8.95, 8.15, 34.11], [7.91, 10.24, 32.9], [7.91, 7.61, 31.66], [9.99, 8.67, 31.65], [5.79, 9.2, 31.66], [7.86, 10.23, 30.43], [6.29, 8.21, 29.28], [7.33, 6.12, 29.22], [8.92, 8.2, 29.01], [7.98, 10.46, 28.0]], "relaxed_positions_A": [[9.67, 2.54, 7.06], [9.35, 2.39, 8.65], [1.53, 1.19, 9.64], [3.26, 8.94, 9.2], [7.12, 9.29, 10.12], [8.3, 1.27, 9.44], [9.12, 9.41, 9.68], [6.04, 0.76, 9.7], [2.52, 10.26, 10.08], [10.04, 3.36, 9.95], [5.94, 2.96, 10.03], [9.26, 7.38, 10.33], [1.59, 3.17, 10.62], [3.13, 7.12, 10.69], [4.11, 5.18, 10.41], [1.28, 5.75, 10.68], [1.41, 9.27, 11.04], [3.94, 0.55, 10.9], [10.34, 6.53, 11.38], [5.18, 4.01, 11.16], [9.27, 10.02, 11.73], [6.51, 0.93, 11.81], [9.12, 5.56, 12.22], [6.5, 4.78, 12.08], [7.01, 6.95, 12.19], [8.54, 3.48, 12.18], [7.82, 0.04, 12.59], [0.58, 7.41, 12.75], [4.26, 3.14, 12.44], [0.4, 3.26, 12.53], [4.77, 7.24, 12.53], [4.32, 0.97, 12.98], [0.82, 9.57, 13.07], [2.17, 1.36, 13.06], [2.98, 9.21, 13.31], [7.2, 9.11, 13.47], [8.5, 1.34, 13.56], [3.91, 7.88, 13.93], [1.31, 2.62, 13.92], [7.11, 6.54, 14.32], [8.59, 3.93, 14.32], [2.21, 3.93, 14.66], [3.02, 6.54, 14.66], [4.36, 4.36, 14.79], [0.88, 6.11, 14.79], [7.85, 5.23, 15.23], [4.83, 8.59, 15.22], [0.4, 1.87, 15.22], [0.74, 8.25, 15.23], [4.49, 2.21, 15.23], [6.97, 8.73, 15.66], [8.73, 1.74, 15.66], [9.16, 10.07, 15.79], [6.54, 0.4, 15.79], [6.54, 4.49, 16.13], [9.16, 5.98, 16.13], [5.23, 1.31, 16.53], [0.0, 9.16, 16.53], [3.93, 4.49, 16.94], [1.31, 5.98, 16.94], [3.93, 0.4, 17.28], [1.31, 10.07, 17.28], [1.74, 1.74, 17.41], [3.49, 8.73, 17.41], [2.62, 5.23, 17.84], [5.98, 2.21, 17.84], [9.73, 8.25, 17.84], [5.64, 8.59, 17.84], [10.07, 1.87, 17.84], [9.59, 6.11, 18.27], [6.11, 4.36, 18.27], [7.45, 6.54, 18.41], [8.25, 3.93, 18.41], [1.87, 3.93, 18.75], [3.36, 6.54, 18.75], [9.16, 2.62, 19.15], [6.54, 7.85, 19.15], [1.87, 1.31, 19.55], [3.36, 9.16, 19.55], [7.45, 9.16, 19.89], [8.25, 1.31, 19.89], [9.59, 9.59, 20.03], [6.11, 0.88, 20.03], [2.62, 10.47, 20.46], [10.07, 3.36, 20.46], [5.64, 7.11, 20.46], [5.98, 3.02, 20.46], [9.73, 7.45, 20.46], [1.74, 3.49, 20.89], [3.49, 6.97, 20.89], [3.93, 4.83, 21.03], [1.31, 5.64, 21.03], [1.32, 9.72, 21.35], [3.93, 0.74, 21.36], [0.02, 6.57, 21.79], [5.21, 3.9, 21.79], [9.14, 9.64, 22.12], [6.54, 0.72, 22.16], [9.14, 5.62, 22.4], [6.54, 4.83, 22.47], [6.94, 6.94, 22.55], [8.79, 3.51, 22.55], [7.88, 10.43, 23.01], [0.76, 7.45, 23.1], [4.49, 2.97, 23.04], [0.4, 3.3, 23.06], [4.89, 7.16, 23.3], [4.37, 0.92, 23.45], [0.94, 9.55, 23.55], [2.21, 1.33, 23.71], [3.09, 9.13, 23.53], [7.12, 9.13, 23.91], [8.71, 1.26, 23.86], [3.98, 8.01, 24.54], [1.35, 2.69, 24.4], [7.27, 6.41, 24.73], [8.82, 3.98, 24.81], [2.28, 4.01, 25.05], [3.37, 6.81, 25.74], [3.76, 2.33, 26.53], [1.39, 5.94, 25.59], [7.57, 4.93, 25.57], [4.65, 8.92, 25.95], [0.48, 2.02, 25.85], [1.42, 8.8, 25.71], [7.4, 8.32, 25.92], [8.76, 1.87, 25.98], [9.15, 9.98, 26.25], [6.65, 0.24, 26.44], [6.19, 3.99, 26.02], [8.15, 5.3, 27.25], [10.56, 8.9, 26.85], [9.56, 7.43, 26.33], [8.34, 3.99, 38.92], [9.38, 1.92, 38.92], [0.48, 4.0, 39.05], [9.9, 6.1, 38.01], [9.9, 3.48, 36.59], [1.52, 4.52, 36.59], [7.81, 5.05, 36.58], [9.9, 6.1, 35.4], [8.33, 4.0, 34.14], [9.38, 1.91, 34.14], [0.48, 4.0, 34.14], [9.91, 6.09, 32.91], [9.9, 3.49, 31.63], [1.53, 4.52, 31.58], [7.8, 5.07, 31.56], [9.92, 6.09, 30.42], [8.34, 4.03, 29.09], [9.35, 1.91, 29.23], [0.51, 3.95, 29.02], [9.91, 6.15, 27.98], [2.06, 6.09, 38.92], [3.1, 4.01, 38.92], [4.67, 6.1, 39.05], [3.62, 8.19, 38.01], [3.62, 5.58, 36.59], [5.71, 6.62, 36.59], [1.53, 7.15, 36.58], [3.62, 8.19, 35.4], [2.05, 6.1, 34.14], [3.1, 4.0, 34.14], [4.67, 6.1, 34.14], [3.62, 8.18, 32.87], [3.62, 5.57, 31.55], [5.7, 6.62, 31.62], [1.56, 7.13, 31.6], [3.64, 8.18, 30.3], [2.01, 6.03, 28.95], [3.17, 3.82, 29.07], [4.66, 6.11, 28.95], [3.57, 8.05, 27.62], [-0.04, 10.27, 38.92], [1.01, 8.2, 38.92], [2.58, 10.28, 39.05], [1.53, 1.91, 38.01], [1.53, 9.76, 36.59], [3.62, 0.34, 36.59], [9.9, 0.86, 36.58], [1.53, 1.91, 35.4], [-0.04, 10.28, 34.14], [1.0, 8.19, 34.14], [2.57, 10.28, 34.14], [1.53, 1.92, 32.89], [1.53, 9.76, 31.63], [3.61, 0.34, 31.7], [9.9, 0.87, 31.66], [1.55, 1.85, 30.39], [-0.03, 10.29, 29.21], [1.03, 8.15, 29.21], [2.64, 10.2, 28.98], [1.37, 1.81, 27.88], [4.15, 1.9, 38.92], [5.19, 10.29, 38.92], [6.76, 1.91, 39.05], [5.71, 4.0, 38.01], [5.72, 1.39, 36.59], [7.8, 2.43, 36.59], [3.62, 2.96, 36.58], [5.71, 4.0, 35.4], [4.14, 1.91, 34.14], [5.19, 10.28, 34.14], [6.76, 1.91, 34.14], [5.71, 4.02, 32.9], [5.7, 1.4, 31.7], [7.8, 2.45, 31.65], [3.62, 2.95, 31.58], [5.7, 4.0, 30.41], [4.28, 1.58, 29.28], [5.14, 10.21, 27.65], [6.74, 1.88, 29.19], [5.6, 3.87, 27.93], [6.24, 8.18, 38.92], [7.29, 6.1, 38.92], [8.86, 8.19, 39.05], [7.81, 10.28, 38.01], [7.81, 7.67, 36.59], [9.9, 8.71, 36.59], [5.71, 9.24, 36.58], [7.81, 10.28, 35.4], [6.24, 8.19, 34.14], [7.28, 6.1, 34.14], [8.85, 8.19, 34.14], [7.8, 10.28, 32.94], [7.79, 7.67, 31.66], [9.91, 8.7, 31.67], [5.69, 9.26, 31.62], [7.79, 10.3, 30.5], [6.11, 8.39, 29.2], [7.24, 6.21, 29.12], [8.8, 8.23, 29.25], [7.84, 10.32, 28.03]], "largest_force_eV_per_A": 0.04}, "notes_on_the_results": {"warnings": ["Bi₄Ge₃O₁₂'s bare levels, and so the dipole, are those of its partly filled plane, and may be far from a real surface's. So may the line-up, where the crystals hardly bond.", "The joined cell has rearranged, moving an atom of Bi in Bi₄Ge₃O₁₂ by 2.5 Å and an atom of Mo in Mo₃Si by 1.5 Å, and another search could end elsewhere.", "Alone, the slab of Bi₄Ge₃O₁₂ has rearranged, moving an atom of O by 2.3 Å. Its bare levels are that slab's, and the work is measured against it.", "The comparison with measurements had no search of the whole zone, and took every spin–orbit shift from r²SCAN, so it doesn't test how the edges of Bi₄Ge₃O₁₂ are found here."]}, "run_times": ["structure search with the learned potential PET-MAD and D3 (233 atoms): 1,103 s on 16 vCPUs (AMD EPYC).", "r²SCAN+rVV10 potentials and edges of a bulk crystal in our DFT code (38 atoms): 28 s on 16 vCPUs (AMD EPYC).", "HSE06 band edges of a bulk crystal in our DFT code (38 atoms): 45 s on 60 vCPUs (AMD EPYC).", "r²SCAN+rVV10 relaxation of a slab in our DFT code, 5 runs (100 to 233 atoms): 72 to 1,509 s each on 16 vCPUs (AMD EPYC, Intel Xeon).", "r²SCAN+rVV10 single point of a slab in our DFT code, 2 runs (233 atoms): 463 to 469 s each on 60 vCPUs (Intel Xeon).", "r²SCAN+rVV10 single point of a slab in our DFT code, 3 runs (100 to 133 atoms): 71 to 263 s each on 16 vCPUs (AMD EPYC, Intel Xeon).", "HSE06 band edges of Bi₄Ge₃O₁₂, at listed points and over the zone, in our DFT code (38 atoms): 43 s on 16 vCPUs (AMD EPYC).", "HSE06 band edges of Bi₄Ge₃O₁₂ over the zone, without and with spin–orbit coupling, each started from r²SCAN, in our DFT code (38 atoms): 4,048 s on 16 vCPUs (Intel Xeon)."]}